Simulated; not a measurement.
{"formula": "YNiCuSn2", "space_group": "I-4m2", "property": "orbital make-up of the electronic states", "method": {"name": "r²SCAN, with Löwdin's projections of the states", "program": "our DFT code", "known_error": "In our tests on 61 crystals, our DFT code and VASP agreed within 0.05 eV on a centre and 1 point on a share nine times in ten, but another choice of orbitals often changes a share by 10 to 60% of itself, and typically moves a centre by 0.1 eV, or by 0.3 for an early metal's d and 0.7 for a metal's p."}, "notes": ["Our DFT code projects the states on free atoms' orbitals, made orthogonal by Löwdin's method, and our own script averages over energy, so counts and shares are approximate.", "A shell's centre is the mean energy of the middle 80% of its filled states, over all its element's atoms, and its marks are the means around their 10% and 90% points. Its count includes its share of the bonds, so a formally empty shell has one too.", "Energies are from the Fermi level, and states are counted down to −12 eV, or −17 for Y 4d, Sn 5s and Sn 5p. A shell may have gaps between its marks, so its centre is a mean and needn't be a level. Weight in a distant band can pull a mark far out, and the centre too.", "Densities of states are of both spins, and are converged to about 5%, except beside narrow peaks and in dips. Those at the Fermi level are averaged over about 0.1 eV, so beside a steep edge they take in its tail.", "The rest of the states lies in shells that aren't named, such as most elements' outer s, or in no orbital, as between the atoms. Most metals' empty p shells aren't projected on, so their neighbours' counts and shares take in part of that weight.", "The d shell of Y is wide enough to take in part of the neighbours' states, so its weight in the filled states and at the Fermi level can be too high.", "These states are calculated without spin–orbit coupling, which would split Sn 5p."], "values": {"filled_shells": {"Y 4d": {"electrons_per_atom": 2.1, "centre_eV": -2.21, "lower_mark_eV": -7.0, "upper_mark_eV": -0.3}, "Ni 3d": {"electrons_per_atom": 9.0, "centre_eV": -1.64, "lower_mark_eV": -2.7, "upper_mark_eV": -0.7}, "Cu 3d": {"electrons_per_atom": 9.7, "centre_eV": -3.5, "lower_mark_eV": -4.2, "upper_mark_eV": -2.4}, "Sn 5s": {"electrons_per_atom": 1.4, "centre_eV": -8.1, "lower_mark_eV": -9.9, "upper_mark_eV": -3.4}, "Sn 5p": {"electrons_per_atom": 3.1, "centre_eV": -3.22, "lower_mark_eV": -6.1, "upper_mark_eV": -0.9}}, "states_at_the_fermi_level_per_eV_per_atom": 0.39, "mean_states_per_eV_per_atom_in_ranges_from_the_fermi_level": {"−1.5 to 0 eV": 0.86, "−0.3 to 0 eV": 0.47, "0 to 0.3 eV": 0.37, "0 to 1.5 eV": 0.27}, "shares_at_the_fermi_level_percent": {"Y 4d": 31, "Sn 5p": 26, "Ni 3d": 26, "Cu 3d": 5, "Sn 5s": 4, "the rest": 8}, "states_at_the_fermi_level_per_eV_per_atom_of_its_element": {"Y 4d": 0.61, "Ni 3d": 0.5, "Cu 3d": 0.092, "Sn 5s": 0.038, "Sn 5p": 0.25}}, "structure": {"cell": {"a": 4.305, "c": 10.767}, "sites": [["Y", "2a", 0, 0, 0], ["Ni", "2c", 0, 0.5, 0.25], ["Cu", "2d", 0, 0.5, 0.75], ["Sn", "4e", 0, 0, 0.3705]], "relaxed_in": "r²SCAN", "starting_structure": "a guess, made by putting other elements into a known structure and scaling its cell"}, "ground_state": {"method": "r²SCAN", "program": "our DFT code", "energy_above_hull_meV_per_atom": 102, "magnetic_order": "none"}, "notes_on_the_results": {"notes": ["Within 1.5 eV of the Fermi level the density of states, per eV and atom and averaged over about 0.1 eV, is highest (1.78) at the lower end of that range. Within 1.5 eV of the Fermi level it is lowest (0.18) at +0.90 eV."]}, "run_times": {"this_property": ["Our DFT code, r²SCAN single point with density of states (5 atoms, 9×9×9 k-mesh, 17×17×17 k-mesh for the density of states): 59 s on 4 vCPUs (AMD EPYC)."]}}